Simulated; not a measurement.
{"series": "Single impacts of an atom at 5 eV on a rearranged form of amorphous SiO₂ with F, along the normal, aimed at point 1 of an evenly scattered sequence", "what_changes": "the projectile", "about": "These values are gathered from the members' own records, and the series may have further members that aren't given here. A pair of members is compared in the methods that have both. The methods disagree on it if two put it in opposite orders, each by more than any stated margin, and it's otherwise too close to tell if one is within that margin. Signs are counted likewise. A percentage is null where the mean size is within the margin. Agreement between methods doesn't show that they're right.", "quantities": [{"quantity": "the share of its energy that the projectile takes away, in %", "methods_and_checks": ["Each value is from one trajectory of a neutral atom into a slab at rest, by Born–Oppenheimer dynamics in VASP in the functional that is named. It hasn't been checked against measurements. The periodic cells are small, which can change what leaves and the damage. Such cells were tested against much larger ones with Ar, on a learned potential. Where either cell lost an atom off its top, both lost as many in about 70%. The counts of broken bonds differed by 28% of their mean. Bonds are judged by distance."], "members": [{"member": "H", "note": "In r²SCAN: The H is reflected, and keeps 3.57 eV (71.4% of its energy). Nothing else leaves within 108 fs. No bond is left broken or new.", "r²SCAN": 71.4}, {"member": "O", "note": "In r²SCAN: The O stays, and once relaxed lies 0.9 Å beneath the host's top, bonded to 1 Si and 1 F (1.44 to 1.66 Å). Nothing leaves within 283 fs. Once relaxed, atoms of the slab that have moved by over 1 Å: none. The furthest move is 0.82 Å. Bonds between its remaining atoms that are broken: 1 Si–F. New ones: none. Its own record lists a doubt.", "r²SCAN": 0.0}, {"member": "F", "note": "In r²SCAN: The F stays, and once relaxed lies 0.6 Å beneath the host's top, bonded to 1 Si (1.60 Å). Nothing leaves within 235 fs. Once relaxed, atoms of the slab that have moved by over 1 Å: 1 F (it began 1.4 Å beneath the host's top). The furthest move is 1.30 Å. Bonds between its remaining atoms that are broken: none. New ones: none.", "r²SCAN": 0.0}, {"member": "Cl", "note": "In r²SCAN: The Cl is reflected, and keeps 1.17 eV (23.4% of its energy). Nothing else leaves within 412 fs. No bond is left broken or new. Its own record lists a doubt.", "r²SCAN": 23.4}]}, {"quantity": "the projectile's greatest depth beneath the host's highest atom, in Å", "methods_and_checks": ["Each value is from one trajectory of a neutral atom into a slab at rest, by Born–Oppenheimer dynamics in VASP in the functional that is named. It hasn't been checked against measurements."], "members": [{"member": "H", "r²SCAN": 0.88}, {"member": "O", "note": "Its own record lists a doubt.", "r²SCAN": 1.5}, {"member": "F", "r²SCAN": 1.31}, {"member": "Cl", "note": "Its own record lists a doubt.", "r²SCAN": 1.0}]}, {"quantity": "the greatest kinetic energy of any of the slab's atoms, in eV", "methods_and_checks": ["Each value is from one trajectory of a neutral atom into a slab at rest, by Born–Oppenheimer dynamics in VASP in the functional that is named. It hasn't been checked against measurements."], "members": [{"member": "H", "r²SCAN": 0.51}, {"member": "O", "note": "Its own record lists a doubt.", "r²SCAN": 1.6}, {"member": "F", "r²SCAN": 3.51}, {"member": "Cl", "note": "Its own record lists a doubt.", "r²SCAN": 2.77}]}, {"quantity": "the potential energy at the step with the greatest force on the projectile, in eV", "methods_and_checks": ["Single points in VASP on structures from one r²SCAN trajectory for each member, counted from the slab at rest and the projectile far away. All the methods share those structures, and what an impact leaves is partly chance, so their agreement doesn't make a jump between members a trend. No such energy has been checked against a measurement."], "members": [{"member": "H", "r²SCAN": 3.7, "r²SCAN+rVV10": 3.64, "PBEsol": 3.32, "RPBE": 3.78}, {"member": "O", "note": "Its own record lists a doubt.", "r²SCAN": 3.63, "r²SCAN+rVV10": 3.51, "PBEsol": 2.58, "RPBE": 3.67}, {"member": "F", "r²SCAN": 2.27, "r²SCAN+rVV10": 2.21, "PBEsol": 1.8, "RPBE": 2.4}, {"member": "Cl", "note": "Its own record lists a doubt.", "r²SCAN": 2.13, "r²SCAN+rVV10": 2.01, "PBEsol": 1.76, "RPBE": 2.38}], "agreement": {"margin": 0.2, "all methods": {"on_each_member's_sign": {"agree": 4, "disagree": 0}, "on_each_pair's_order": {"agree": 4, "disagree": 0, "too_close_to_tell": 2}}, "r²SCAN+rVV10 against r²SCAN": {"on_each_member's_sign": {"agree": 4, "disagree": 0}, "on_each_pair's_order": {"agree": 4, "disagree": 0, "too_close_to_tell": 2}, "mean_difference": -0.09, "mean_absolute_difference_as_percent_of_the_mean_size": 3.1, "mean_absolute_difference_in_changes_between_members_as_percent_of_their_mean_size": 4.0}, "PBEsol against r²SCAN": {"on_each_member's_sign": {"agree": 4, "disagree": 0}, "on_each_pair's_order": {"agree": 4, "disagree": 0, "too_close_to_tell": 2}, "mean_difference": -0.568, "mean_absolute_difference_as_percent_of_the_mean_size": 19.4, "mean_absolute_difference_in_changes_between_members_as_percent_of_their_mean_size": 35.1}, "RPBE against r²SCAN": {"on_each_member's_sign": {"agree": 4, "disagree": 0}, "on_each_pair's_order": {"agree": 4, "disagree": 0, "too_close_to_tell": 2}, "mean_difference": 0.125, "mean_absolute_difference_as_percent_of_the_mean_size": 4.3, "mean_absolute_difference_in_changes_between_members_as_percent_of_their_mean_size": 11.2}}}, {"quantity": "the lasting energy of the relaxed slab and of all that left it, in eV", "methods_and_checks": ["Single points in VASP on structures from one r²SCAN trajectory for each member, counted from the slab at rest and the projectile far away. All the methods share those structures, and what an impact leaves is partly chance, so their agreement doesn't make a jump between members a trend. No such energy has been checked against a measurement. The periodic cells are small, which can change what leaves and the damage. Such cells were tested against much larger ones with Ar, on a learned potential. Where either cell lost an atom off its top, both lost as many in about 70%. The counts of broken bonds differed by 28% of their mean. Bonds are judged by distance."], "members": [{"member": "H", "note": "No bond is left broken or new."}, {"member": "O", "note": "Its own record lists a doubt.", "r²SCAN": -0.23, "r²SCAN+rVV10": -0.29, "PBEsol": -0.96, "RPBE": -0.24}, {"member": "F", "r²SCAN": -0.65, "r²SCAN+rVV10": -0.71, "PBEsol": -1.18, "RPBE": -0.6}, {"member": "Cl", "note": "No bond is left broken or new. Its own record lists a doubt."}], "agreement": {"margin": 0.3, "all methods": {"on_each_member's_sign": {"agree": 1, "disagree": 0, "too_close_to_tell": 1}, "on_each_pair's_order": {"agree": 0, "disagree": 0, "too_close_to_tell": 1}}, "r²SCAN+rVV10 against r²SCAN": {"on_each_member's_sign": {"agree": 1, "disagree": 0, "too_close_to_tell": 1}, "on_each_pair's_order": {"agree": 1, "disagree": 0}, "mean_difference": -0.06, "mean_absolute_difference_as_percent_of_the_mean_size": 13.6, "mean_absolute_difference_in_changes_between_members_as_percent_of_their_mean_size": 0.0}, "PBEsol against r²SCAN": {"on_each_member's_sign": {"agree": 1, "disagree": 0, "too_close_to_tell": 1}, "on_each_pair's_order": {"agree": 0, "disagree": 0, "too_close_to_tell": 1}, "mean_difference": -0.63, "mean_absolute_difference_as_percent_of_the_mean_size": 143.2, "mean_absolute_difference_in_changes_between_members_as_percent_of_their_mean_size": 47.6}, "RPBE against r²SCAN": {"on_each_member's_sign": {"agree": 1, "disagree": 0, "too_close_to_tell": 1}, "on_each_pair's_order": {"agree": 1, "disagree": 0}, "mean_difference": 0.02, "mean_absolute_difference_as_percent_of_the_mean_size": 6.8, "mean_absolute_difference_in_changes_between_members_as_percent_of_their_mean_size": 14.3}}}]}